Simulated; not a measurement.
{"series": "Wet etching by H₂O₂ with F⁻, as an oxidant, with 3 further water molecules: Si–H, with OH or GeH₃ on the centre", "what_changes": "the number of GeH₃ groups on the centre", "about": "These values are gathered from the members' own records, and the series may have further members that aren't given here. A pair of members is compared in the methods that have both. The methods disagree on it if two put it in opposite orders, each by more than any stated margin, and it's otherwise too close to tell if one is within that margin. Signs are counted likewise. A percentage is null where the mean size is within the margin. Agreement between methods doesn't show that they're right.", "quantities": [{"quantity": "the free-energy barrier at 25 °C, in kJ/mol, as the largest rise from the separate reactants, their complex or an intermediate", "methods_and_checks": ["Each cluster is a free molecule, whose name gives the bond that breaks after a dash, or as atoms 1 and 2 of its SMILES, and one step's rate isn't a film's etch rate. The functionals' values are def2-TZVPD single points by PySCF 2.15.1, in SMD water unless another continuum is named, on B3LYP-D4's structures, which a learned potential proposed, and with B3LYP-D4's vibrations. Any CCSD(T) is Psi4 1.11's DLPNO, with MP2's correction to the basis limit and ωB97M-V's solvation. The separate reactants are the cluster alone, and the etchant with its waters, each at 1 mol/L but for water, which is pure. Every method's barrier is along the path whose top is the lowest found by ωB97M-V, though it may start from a minimum beside that path, and every method's highest free energy is on that same path, which needn't be the lowest by the other methods. These calculations missed their check against measurements. ωB97M-V's barriers are 13 kJ/mol (17%) off on average for molecules in water, and order 49 of 53 clearly different pairs rightly, but its differences are about as far off as the measured ones are large. Against films' etch rates it's 27 kJ/mol (30%) off for Si, Ge and their compounds, and 44 (54%) too low for metals' oxides. It orders only 24 of 35 clear pairs of films rightly, and wrongly makes nitride faster than silica in dilute HF, and Ge slower than Si in H₂O₂.", "In our oxidations by peroxides, ωB97M-V is on average 14 kJ/mol (about 12% of the barrier) above CCSD(T) at 100 highest saddles whose O–O is over 1.7 Å, by up to 49, but on average level with it at 292 shorter ones. So a barrier with a long O–O is probably too high, and its choice between two mechanisms with unlike O–O lengths is unreliable.", "The products' complex is the lowest oxidised form that was found, which may lie further steps beyond the last saddle.", "The etchant's parts start together, and the cost of bringing them together from a dilute bath is left out."], "members": [{"member": "Si(OH)₃–H", "note": "Oxidation in several steps. Its zero leaves out the coming together of F⁻ and H₂O₂ from a dilute bath, whose free energy is −6 kJ/mol by ωB97M-V at 1 mol/L, from three waters round each.", "ωB97M-V": 119.9, "PBE0-D3(BJ)": 96.8, "r²SCAN-D4": 74.1, "LC-ωPBE-D3(BJ)": 142.4, "CCSD(T)": 108.9, "ωB97M-V in C-PCM": 103.4}, {"member": "Si(GeH₃)₃–H", "note": "Oxidation in several steps. Its zero leaves out the coming together of F⁻ and H₂O₂ from a dilute bath, whose free energy is −6 kJ/mol by ωB97M-V at 1 mol/L, from three waters round each.", "ωB97M-V": 149.5, "PBE0-D3(BJ)": 133.6, "r²SCAN-D4": 99.8, "LC-ωPBE-D3(BJ)": 177.7, "ωB97M-V in C-PCM": 141.6}], "agreement": {"margin": 4.0, "all methods": {"on_each_member's_sign": {"agree": 2, "disagree": 0}, "on_each_pair's_order": {"agree": 1, "disagree": 0}}, "PBE0-D3(BJ) against ωB97M-V": {"on_each_member's_sign": {"agree": 2, "disagree": 0}, "on_each_pair's_order": {"agree": 1, "disagree": 0}, "mean_difference": -19.5, "mean_absolute_difference_as_percent_of_the_mean_size": 14.5, "mean_absolute_difference_in_changes_between_members_as_percent_of_their_mean_size": 24.3}, "r²SCAN-D4 against ωB97M-V": {"on_each_member's_sign": {"agree": 2, "disagree": 0}, "on_each_pair's_order": {"agree": 1, "disagree": 0}, "mean_difference": -47.8, "mean_absolute_difference_as_percent_of_the_mean_size": 35.4, "mean_absolute_difference_in_changes_between_members_as_percent_of_their_mean_size": 13.2}, "LC-ωPBE-D3(BJ) against ωB97M-V": {"on_each_member's_sign": {"agree": 2, "disagree": 0}, "on_each_pair's_order": {"agree": 1, "disagree": 0}, "mean_difference": 25.3, "mean_absolute_difference_as_percent_of_the_mean_size": 18.8, "mean_absolute_difference_in_changes_between_members_as_percent_of_their_mean_size": 19.3}, "ωB97M-V in C-PCM against ωB97M-V": {"on_each_member's_sign": {"agree": 2, "disagree": 0}, "on_each_pair's_order": {"agree": 1, "disagree": 0}, "mean_difference": -12.2, "mean_absolute_difference_as_percent_of_the_mean_size": 9.1, "mean_absolute_difference_in_changes_between_members_as_percent_of_their_mean_size": 29.1}}}, {"quantity": "the path's highest free energy above the separate reactants at 25 °C, in kJ/mol", "methods_and_checks": ["Each cluster is a free molecule, whose name gives the bond that breaks after a dash, or as atoms 1 and 2 of its SMILES, and one step's rate isn't a film's etch rate. The functionals' values are def2-TZVPD single points by PySCF 2.15.1, in SMD water unless another continuum is named, on B3LYP-D4's structures, which a learned potential proposed, and with B3LYP-D4's vibrations. Any CCSD(T) is Psi4 1.11's DLPNO, with MP2's correction to the basis limit and ωB97M-V's solvation. The separate reactants are the cluster alone, and the etchant with its waters, each at 1 mol/L but for water, which is pure. Every method's barrier is along the path whose top is the lowest found by ωB97M-V, though it may start from a minimum beside that path, and every method's highest free energy is on that same path, which needn't be the lowest by the other methods. These calculations missed their check against measurements. ωB97M-V's barriers are 13 kJ/mol (17%) off on average for molecules in water, and order 49 of 53 clearly different pairs rightly, but its differences are about as far off as the measured ones are large. Against films' etch rates it's 27 kJ/mol (30%) off for Si, Ge and their compounds, and 44 (54%) too low for metals' oxides. It orders only 24 of 35 clear pairs of films rightly, and wrongly makes nitride faster than silica in dilute HF, and Ge slower than Si in H₂O₂.", "In our oxidations by peroxides, ωB97M-V is on average 14 kJ/mol (about 12% of the barrier) above CCSD(T) at 100 highest saddles whose O–O is over 1.7 Å, by up to 49, but on average level with it at 292 shorter ones. So a barrier with a long O–O is probably too high, and its choice between two mechanisms with unlike O–O lengths is unreliable.", "The products' complex is the lowest oxidised form that was found, which may lie further steps beyond the last saddle.", "The etchant's parts start together, and the cost of bringing them together from a dilute bath is left out."], "members": [{"member": "Si(OH)₃–H", "ωB97M-V": 119.9, "PBE0-D3(BJ)": 96.8, "r²SCAN-D4": 74.1, "LC-ωPBE-D3(BJ)": 142.4, "CCSD(T)": 108.9, "ωB97M-V in C-PCM": 103.4}, {"member": "Si(GeH₃)₃–H", "ωB97M-V": 149.5, "PBE0-D3(BJ)": 133.6, "r²SCAN-D4": 99.8, "LC-ωPBE-D3(BJ)": 177.7, "ωB97M-V in C-PCM": 141.6}], "agreement": {"margin": 4.0, "all methods": {"on_each_member's_sign": {"agree": 2, "disagree": 0}, "on_each_pair's_order": {"agree": 1, "disagree": 0}}, "PBE0-D3(BJ) against ωB97M-V": {"on_each_member's_sign": {"agree": 2, "disagree": 0}, "on_each_pair's_order": {"agree": 1, "disagree": 0}, "mean_difference": -19.5, "mean_absolute_difference_as_percent_of_the_mean_size": 14.5, "mean_absolute_difference_in_changes_between_members_as_percent_of_their_mean_size": 24.3}, "r²SCAN-D4 against ωB97M-V": {"on_each_member's_sign": {"agree": 2, "disagree": 0}, "on_each_pair's_order": {"agree": 1, "disagree": 0}, "mean_difference": -47.8, "mean_absolute_difference_as_percent_of_the_mean_size": 35.4, "mean_absolute_difference_in_changes_between_members_as_percent_of_their_mean_size": 13.2}, "LC-ωPBE-D3(BJ) against ωB97M-V": {"on_each_member's_sign": {"agree": 2, "disagree": 0}, "on_each_pair's_order": {"agree": 1, "disagree": 0}, "mean_difference": 25.3, "mean_absolute_difference_as_percent_of_the_mean_size": 18.8, "mean_absolute_difference_in_changes_between_members_as_percent_of_their_mean_size": 19.3}, "ωB97M-V in C-PCM against ωB97M-V": {"on_each_member's_sign": {"agree": 2, "disagree": 0}, "on_each_pair's_order": {"agree": 1, "disagree": 0}, "mean_difference": -12.2, "mean_absolute_difference_as_percent_of_the_mean_size": 9.1, "mean_absolute_difference_in_changes_between_members_as_percent_of_their_mean_size": 29.1}}}]}